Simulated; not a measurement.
{"formula": "Na2Pd3O7", "space_group": "P-1", "property": "Bader charges", "method": {"name": "r²SCAN, with Bader's analysis of the density", "program": "our DFT code", "known_error": "In our tests on over 100 crystals, our DFT code's and VASP's mean charges of an element differed by 0.01 e in the median, and by about 0.3 e at most, in perchlorates, where our DFT code's match a calculation with all the electrons."}, "notes": ["Sites are numbered by element in the order of the structure's list, and are given only where an element's atoms differ by 0.05 e or more.", "A Bader charge is not an oxidation state: in a salt it's usually smaller, and in an alloy it also counts how the atoms share the space.", "Our own script averages the atoms' charges, and gives any maximum of the density on a bond between two like atoms of a non-metal or metalloid to those atoms.", "The remaining notes are on the crystal's structure and ground state.", "In our tests on compounds of Rh, Ir, Pd, Pt or Au with oxygen or a halogen, the gap in r²SCAN was typically 30 to 50% narrower than HSE06's, which may itself be too wide."], "values": {"mean_charges_e": {"Na": 0.89, "Pd": 1.48, "O": -0.89}, "charges_of_unlike_sites_e": {"O1": -0.9, "O2": -0.9, "O3": -0.87, "O4": -0.94, "O5": -0.85, "O6": -0.87, "O7": -0.88}, "mean_basin_volumes_Å3": {"Na": 8.9, "Pd": 11.3, "O": 14.4}}, "structure": {"cell": {"a": 6.939, "b": 6.736, "c": 8.001, "alpha": 102.6, "beta": 111.61, "gamma": 107.96}, "sites": [["Na", "2i", 0.1607, 0.1643, 0.4401], ["Na", "2i", 0.2154, 0.3174, 0.028], ["Pd", "2i", 0.1435, 0.6411, 0.4243], ["Pd", "2i", 0.2822, 0.7851, 0.8565], ["Pd", "2i", 0.4276, 0.9268, 0.2829], ["O", "2i", 0.0491, 0.3476, 0.2253], ["O", "2i", 0.1115, 0.8073, 0.2482], ["O", "2i", 0.1872, 0.503, 0.6345], ["O", "2i", 0.2321, 0.9241, 0.6468], ["O", "2i", 0.368, 0.674, 0.0667], ["O", "2i", 0.3782, 0.0641, 0.0796], ["O", "2i", 0.4744, 0.7891, 0.4852]], "relaxed_in": "r²SCAN", "starting_structure": "a guess, made by putting other elements into another crystal's structure, and relaxing or resizing it with learned potentials"}, "ground_state": {"method": "r²SCAN", "program": "our DFT code", "energy_above_hull_meV_per_atom": 0, "magnetic_order": "none"}, "run_times": {"this_property": ["Our DFT code, r²SCAN single point with Bader charges (24 atoms, 144 k-points): 25 s on 16 vCPUs (Intel Xeon)."]}}